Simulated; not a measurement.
{"material": "C2/m BaBiO₃(111) on F-43m SiC(110)", "family": "junctions of semiconductors and insulators", "design": {"substrate": "SiC", "film": "BaBiO3", "fit": 1}, "method": "One abrupt interface between two stoichiometric slabs in vacuum, at 0 K, with the film strained to the substrate. Indices are on the axes of each space group's standard setting. Each crystal was relaxed beforehand in r²SCAN+rVV10 in VASP. The learned potential PET-MAD ranked its faces and endings, and with D3 chose the arrangement, and but for magnetic metals and some other magnets set the film's thinning and inner displacements and each slab's far face, which DFT holds as they are. r²SCAN+rVV10 in our DFT code (PAW, 480 eV, dipole correction) relaxed up to 6 Å on each side of the interface, and the same atoms of each slab alone, for up to three pairs of endings. The values are those of the pair with the highest work of separation less the cost of its two cuts, which is the potential's less what the bare slabs gain in DFT. Band edges are those of the unstrained bulk crystals in HSE06, plus any spin–orbit shift from r²SCAN in VASP, lined up by the atoms' potentials in each slab's middle, and followed to the interface along any field there.", "check_against_measurements": {"summary": "The valence offsets were compared with published measurements on 103 pairs, whatever face was measured, and the conduction offsets on 40, many of them derived from measured gaps. They were 0.91 and 0.93 eV off (root mean square). Half of the valence offsets were within 0.38 eV, but 19 missed by over 1 eV, and the worst by 3.9 eV. Sorted afterwards, those with a face that is said to be made neutral by a partly filled plane, or with a warning of a field, did no better than predicting no change, and those with a gap of over 6 eV were about 1.2 eV off. The work and the dipole are unchecked. About a fifth of the library was added after this comparison: most of its magnets, ordered alloys and semimetals, every crystal of over 24 atoms, and those with Pr, Nd or a noble gas.", "properties": {"valence offset": {"bar": "missed, with a mean error in a change of 0.92 eV, against a bar of 0.35 and 1.76 for predicting no change", "least_change_taken_as_resolved": "0.95 eV"}, "conduction offset": {"bar": "missed, with a mean error in a change of 0.70 eV, against a bar of 0.35 and 1.42 for predicting no change", "least_change_taken_as_resolved": "0.95 eV"}}}, "known_limit": "Our DFT code often warns that a k-mesh, which is shifted off Γ, lacks the crystal's symmetry. For 107 bulk crystals with that warning, the HSE06 gaps were within 0.1 eV of VASP's. Its effect on the slabs is untested.", "warnings": ["Spin–orbit coupling may close or invert BaBiO₃'s gap, which these edges don't allow for, so they may be out by a few tenths of an eV.", "Nothing tests how far the two crystals would react in time, or whether this interface could be grown. Other faces, endings or oxygen contents can give very different values."], "caution": "Some of these results are doubtful; see the notes after them.", "substrate": {"formula": "SiC", "space_group": "F-43m", "lattice_lengths_A": [4.35, 4.35, 4.35], "face": "(110)", "cells_in_the_ending": 1, "outer_planes_before_relaxing": "SiC, SiC at 1.5 Å", "on_the_relaxed_bare_face": "each element's outermost atom lies at a depth of 0.0 Å for C and 0.2 Å for Si", "hse06_gap_eV": 2.22, "r2scan_rvv10_gap_without_spin_orbit_coupling_eV": 1.68, "spin_orbit_coupling_included": false, "bare_ionisation_energy_eV": 6.71, "bare_electron_affinity_eV": 4.49}, "film": {"formula": "BaBiO3", "space_group": "C2/m", "lattice_lengths_A": [10.615, 6.133, 6.196], "face": "(111)", "cells_in_the_ending": 1, "outer_planes_before_relaxing": "O₂, Ba₂Bi₂O at 1.3 Å, O at 1.6 Å, O₂ at 2.7 Å", "on_the_relaxed_bare_face": "each element's outermost atom lies at a depth of 0.0 Å for O, 0.9 Å for Bi and 1.0 Å for Ba", "note": "The lattice lengths are the unstrained crystal's, and the bare levels the strained film's.", "hse06_gap_eV": 0.59, "r2scan_rvv10_gap_without_spin_orbit_coupling_eV": 0.24, "spin_orbit_coupling_included": true, "bare_ionisation_energy_eV": 5.14, "bare_electron_affinity_eV": 4.55}, "fit": "1 cell of BaBiO₃(111) on 4 of SiC(110), with [1-10] along [1-10], in 53.5 Å² and 176 atoms; the film is strained by +0.4% and −0.3% in the plane and −0.1% along its normal", "values": {"valence_offset_eV": 0.58, "conduction_offset_eV": -1.05, "work_of_separation_J_per_m2": 2.37, "shortest_distance_across_A": 1.63, "interface_dipole_eV": -0.99, "alignment": "straddling (type I), with the lower conduction edge in BaBiO₃ and the higher valence edge in BaBiO₃"}, "standard_errors": {"work_of_separation_J_per_m2": 0.03, "valence_offset_eV": 0.08, "conduction_offset_eV": 0.08, "interface_dipole_eV": 0.06, "shortest_distance_across_A": 0.09}, "definitions": {"valence_offset_eV": "The film's valence edge less the substrate's.", "conduction_offset_eV": "The film's conduction edge less the substrate's.", "work_of_separation_J_per_m2": "The energy to part the interface into two relaxed slabs, with the film still strained.", "shortest_distance_across_A": "The shortest distance between an atom of the substrate and one of the film.", "interface_dipole_eV": "How far joining raises the film's levels against the substrate's, from where a common vacuum level puts them.", "standard_errors": "Rough allowances for tied endings, a field in a slab, charge in r²SCAN's bands or a semimetal's gap on the k-mesh. They aren't statistical, and leave out the method's own error."}, "search": ["the learned potential PET-MAD, with D3's dispersion, relaxed 32 placings of 2 pairs of endings, and has a work of separation of 2.57 J/m² for this one", "SiC ends, before relaxing and in one cell of its face, in SiC, SiC at 1.5 Å", "BaBiO₃ ends, before relaxing and in one cell of its face, in O₂, Ba₂Bi₂O at 1.3 Å, O at 1.6 Å, O₂ at 2.7 Å"], "other_endings": ["in the same DFT with BaBiO₃ ending in O, O at 0.5 Å, Ba₂Bi₂O at 1.8 Å, O at 2.1 Å (the cut goes through a plane of O₂, and leaves it partly filled, with O), which ranks 0.01 J/m² behind: valence offset +0.41 eV, conduction offset −1.22 eV, dipole −1.11 eV and work of separation 2.43 J/m², with a bare ionisation energy of 5.19 eV for BaBiO₃ and O–C nearest across (its joined cell's furthest atom, of O, moved 1.63 Å; less sure, for a rearranged joined cell and the start of a reaction or of mixing)", "another pair of endings ties with the first, in this ranking or in the potential's alone, so its values could have come first"], "bonding": "shortest distance across 1.63 Å (O–Si, the film's atom first); contacts within 1.17 times their covalent radii and 0.7 Å of both atoms' shortest: O–Si 3.7 per nm² at 1.63–1.64 Å, Ba–C 3.7 per nm² at 3.03 Å", "structure": {"cell_A": [[6.152, 0.0, 0.0], [0.0, 8.701, 0.0], [0.0, 0.0, 56.0]], "symbols": "Si C Si C Si C Si C Si C Si C Si C Si C Si C Si C Si C Si C Si C Si C Si C Si C Si C Si C Si C Si C Si C Si C Si C Si C Si C Si C Si C Si C Si C Si C Si C Si C Si C Si C Si C Si C Si C Si C Si C Si C Si C Si C Si C Si C Si C Si C Si C Si C O O O Ba Bi Bi Ba O O O O O O Ba Bi Bi Ba O O O O O O Ba Bi Bi Ba O O O O O O Ba Bi Bi Ba O O O O O O Ba Bi Bi Ba O O O O O O Ba Bi Bi Ba O O O O O O Ba Bi Bi Ba O O O O O O Ba Bi Bi Ba O O O", "substrate_atoms": 96, "positions_from_the_learned_potential_A": [[1.53, 1.95, 7.19], [6.15, 1.13, 6.96], [6.15, 0.0, 8.43], [1.54, 3.29, 8.46], [1.54, 2.17, 10.03], [6.15, 1.08, 10.01], [6.15, 0.0, 11.55], [1.54, 3.27, 11.55], [1.54, 2.18, 13.09], [0.0, 1.09, 13.09], [0.0, 0.0, 14.62], [1.54, 3.26, 14.62], [1.54, 2.18, 16.16], [0.0, 1.09, 16.16], [0.0, 0.0, 17.7], [1.54, 3.26, 17.7], [1.54, 2.17, 19.24], [6.15, 1.09, 19.22], [6.15, 8.69, 20.76], [1.54, 3.26, 20.76], [1.55, 2.17, 22.34], [6.15, 1.12, 22.3], [6.14, 8.48, 23.61], [1.56, 3.32, 23.73], [1.53, 6.3, 7.19], [6.15, 5.48, 6.96], [6.15, 4.35, 8.43], [1.54, 7.64, 8.46], [1.54, 6.52, 10.03], [6.15, 5.43, 10.01], [6.15, 4.35, 11.55], [1.54, 7.62, 11.55], [1.54, 6.53, 13.09], [0.0, 5.44, 13.09], [0.0, 4.35, 14.62], [1.54, 7.61, 14.62], [1.54, 6.53, 16.16], [0.0, 5.44, 16.16], [0.0, 4.35, 17.7], [1.54, 7.61, 17.7], [1.54, 6.52, 19.24], [6.15, 5.44, 19.23], [6.15, 4.34, 20.77], [1.54, 7.61, 20.76], [1.55, 6.51, 22.34], [6.15, 5.46, 22.31], [6.15, 4.14, 23.66], [1.55, 7.67, 23.72], [4.61, 1.95, 7.19], [3.07, 1.13, 6.96], [3.08, 0.0, 8.43], [4.61, 3.29, 8.46], [4.61, 2.17, 10.03], [3.07, 1.08, 10.01], [3.08, 0.0, 11.55], [4.61, 3.27, 11.55], [4.61, 2.18, 13.09], [3.08, 1.09, 13.09], [3.08, 0.0, 14.62], [4.61, 3.26, 14.62], [4.61, 2.18, 16.16], [3.08, 1.09, 16.16], [3.08, 0.0, 17.7], [4.61, 3.26, 17.7], [4.61, 2.18, 19.25], [3.08, 1.08, 19.24], [3.08, 8.7, 20.79], [4.61, 3.26, 20.77], [4.6, 2.18, 22.37], [3.08, 1.1, 22.32], [3.06, 8.66, 23.87], [4.6, 3.31, 23.81], [4.61, 6.3, 7.19], [3.07, 5.48, 6.96], [3.08, 4.35, 8.43], [4.61, 7.64, 8.46], [4.61, 6.52, 10.03], [3.07, 5.43, 10.01], [3.08, 4.35, 11.55], [4.61, 7.62, 11.55], [4.61, 6.53, 13.09], [3.08, 5.44, 13.09], [3.08, 4.35, 14.62], [4.61, 7.61, 14.62], [4.61, 6.53, 16.16], [3.08, 5.44, 16.16], [3.08, 4.35, 17.7], [4.61, 7.61, 17.7], [4.61, 6.52, 19.25], [3.08, 5.43, 19.24], [3.08, 4.35, 20.8], [4.61, 7.61, 20.77], [4.6, 6.53, 22.36], [3.08, 5.44, 22.32], [3.07, 4.33, 23.89], [4.59, 7.66, 23.8], [6.04, 5.22, 48.99], [2.2, 0.89, 49.04], [4.13, 7.52, 47.94], [0.91, 7.42, 48.08], [4.18, 5.25, 48.15], [3.83, 0.89, 47.84], [1.0, 3.13, 47.99], [3.89, 3.0, 47.79], [5.78, 0.94, 47.06], [1.98, 5.47, 46.59], [2.78, 0.78, 46.07], [5.05, 5.22, 46.16], [0.9, 3.15, 45.14], [3.79, 3.15, 44.94], [0.73, 0.9, 44.94], [0.72, 5.24, 44.97], [3.81, 7.32, 44.93], [0.5, 7.32, 44.73], [2.45, 5.26, 43.73], [5.04, 1.17, 43.59], [5.63, 4.94, 43.25], [2.07, 0.86, 43.12], [4.04, 7.49, 42.13], [0.71, 7.41, 41.91], [3.81, 5.22, 41.88], [3.81, 0.87, 41.88], [0.75, 3.02, 41.86], [3.57, 2.94, 41.64], [5.55, 0.88, 40.65], [1.98, 5.49, 40.52], [2.58, 0.56, 40.18], [5.17, 5.18, 40.04], [0.99, 3.11, 39.05], [3.81, 3.03, 38.84], [0.75, 0.84, 38.81], [0.75, 5.19, 38.81], [3.85, 7.34, 38.78], [0.52, 7.26, 38.56], [2.49, 5.19, 37.58], [5.08, 1.11, 37.44], [5.67, 4.88, 37.1], [2.12, 0.8, 36.97], [4.09, 7.43, 35.98], [0.76, 7.35, 35.76], [3.85, 5.16, 35.74], [3.85, 0.81, 35.74], [0.79, 2.96, 35.71], [3.62, 2.88, 35.49], [5.59, 0.81, 34.51], [2.03, 5.43, 34.37], [2.62, 0.5, 34.03], [5.21, 5.12, 33.89], [1.03, 3.05, 32.91], [3.85, 2.97, 32.69], [0.8, 0.77, 32.66], [0.8, 5.12, 32.66], [3.89, 7.28, 32.63], [0.56, 7.2, 32.41], [2.54, 5.13, 31.43], [5.13, 1.05, 31.3], [5.72, 4.82, 30.95], [2.16, 0.74, 30.82], [4.1, 7.4, 29.73], [0.84, 7.29, 29.53], [3.94, 5.08, 29.59], [3.88, 0.78, 29.6], [0.83, 2.9, 29.55], [3.62, 2.86, 29.5], [5.43, 0.9, 28.18], [2.19, 5.32, 28.11], [2.4, 0.44, 28.0], [5.35, 4.93, 27.85], [1.23, 2.88, 26.95], [3.93, 2.87, 26.7], [1.0, 0.8, 26.43], [0.9, 5.15, 26.47], [4.0, 7.19, 26.71], [0.6, 7.28, 26.84], [3.05, 5.13, 25.32], [3.02, 0.74, 25.31]], "relaxed_positions_A": [[1.53, 1.95, 7.19], [6.15, 1.13, 6.96], [6.15, 0.0, 8.43], [1.54, 3.29, 8.46], [1.54, 2.17, 10.03], [6.15, 1.08, 10.01], [6.15, 0.0, 11.55], [1.54, 3.27, 11.55], [1.54, 2.18, 13.09], [0.0, 1.09, 13.09], [0.0, 0.0, 14.62], [1.54, 3.26, 14.62], [1.54, 2.18, 16.16], [0.0, 1.09, 16.16], [0.0, 0.0, 17.7], [1.54, 3.26, 17.7], [1.54, 2.18, 19.24], [6.15, 1.09, 19.24], [6.15, 8.7, 20.76], [1.54, 3.27, 20.76], [1.56, 2.17, 22.31], [6.15, 1.13, 22.32], [6.11, 8.53, 23.63], [1.56, 3.38, 23.68], [1.53, 6.3, 7.19], [6.15, 5.48, 6.96], [6.15, 4.35, 8.43], [1.54, 7.64, 8.46], [1.54, 6.52, 10.03], [6.15, 5.43, 10.01], [6.15, 4.35, 11.55], [1.54, 7.62, 11.55], [1.54, 6.53, 13.09], [0.0, 5.44, 13.09], [0.0, 4.35, 14.62], [1.54, 7.61, 14.62], [1.54, 6.53, 16.16], [0.0, 5.44, 16.16], [0.0, 4.35, 17.7], [1.54, 7.61, 17.7], [1.54, 6.53, 19.24], [6.15, 5.44, 19.24], [6.15, 4.35, 20.77], [1.54, 7.62, 20.76], [1.55, 6.51, 22.32], [6.15, 5.47, 22.32], [6.13, 4.2, 23.66], [1.54, 7.71, 23.69], [4.61, 1.95, 7.19], [3.07, 1.13, 6.96], [3.08, 0.0, 8.43], [4.61, 3.29, 8.46], [4.61, 2.17, 10.03], [3.07, 1.08, 10.01], [3.08, 0.0, 11.55], [4.61, 3.27, 11.55], [4.61, 2.18, 13.09], [3.08, 1.09, 13.09], [3.08, 0.0, 14.62], [4.61, 3.26, 14.62], [4.61, 2.18, 16.16], [3.08, 1.09, 16.16], [3.08, 0.0, 17.7], [4.61, 3.26, 17.7], [4.61, 2.18, 19.25], [3.08, 1.09, 19.24], [3.08, 8.7, 20.79], [4.61, 3.26, 20.78], [4.61, 2.2, 22.38], [3.08, 1.1, 22.33], [3.08, 8.69, 23.89], [4.61, 3.3, 23.85], [4.61, 6.3, 7.19], [3.07, 5.48, 6.96], [3.08, 4.35, 8.43], [4.61, 7.64, 8.46], [4.61, 6.52, 10.03], [3.07, 5.43, 10.01], [3.08, 4.35, 11.55], [4.61, 7.62, 11.55], [4.61, 6.53, 13.09], [3.08, 5.44, 13.09], [3.08, 4.35, 14.62], [4.61, 7.61, 14.62], [4.61, 6.53, 16.16], [3.08, 5.44, 16.16], [3.08, 4.35, 17.7], [4.61, 7.61, 17.7], [4.61, 6.53, 19.25], [3.08, 5.44, 19.24], [3.08, 4.35, 20.79], [4.62, 7.61, 20.78], [4.6, 6.55, 22.38], [3.08, 5.45, 22.34], [3.11, 4.36, 23.91], [4.6, 7.66, 23.85], [6.03, 5.19, 49.04], [2.19, 0.86, 49.1], [4.12, 7.49, 48.0], [0.9, 7.39, 48.14], [4.17, 5.23, 48.21], [3.82, 0.86, 47.9], [0.99, 3.1, 48.05], [3.88, 2.97, 47.85], [5.77, 0.91, 47.12], [1.97, 5.44, 46.65], [2.77, 0.75, 46.13], [5.04, 5.19, 46.22], [0.89, 3.12, 45.2], [3.78, 3.12, 45.0], [0.72, 0.87, 45.0], [0.71, 5.21, 45.03], [3.8, 7.29, 44.99], [0.49, 7.29, 44.79], [2.44, 5.23, 43.79], [5.03, 1.14, 43.65], [5.62, 4.91, 43.31], [2.06, 0.83, 43.18], [4.03, 7.46, 42.19], [0.7, 7.38, 41.97], [3.8, 5.19, 41.94], [3.8, 0.84, 41.94], [0.74, 2.99, 41.91], [3.56, 2.92, 41.69], [5.54, 0.85, 40.71], [1.98, 5.46, 40.58], [2.57, 0.53, 40.24], [5.16, 5.15, 40.1], [0.98, 3.08, 39.11], [3.8, 3.0, 38.9], [0.74, 0.81, 38.87], [0.74, 5.16, 38.87], [3.84, 7.31, 38.84], [0.51, 7.23, 38.62], [2.48, 5.17, 37.64], [5.07, 1.08, 37.5], [5.66, 4.85, 37.16], [2.11, 0.77, 37.03], [4.08, 7.4, 36.04], [0.75, 7.32, 35.82], [3.84, 5.13, 35.79], [3.84, 0.78, 35.79], [0.78, 2.93, 35.76], [3.61, 2.85, 35.55], [5.58, 0.78, 34.56], [2.02, 5.4, 34.43], [2.61, 0.47, 34.09], [5.2, 5.09, 33.95], [1.02, 3.02, 32.96], [3.85, 2.94, 32.75], [0.79, 0.75, 32.72], [0.79, 5.1, 32.72], [3.88, 7.25, 32.69], [0.55, 7.17, 32.47], [2.53, 5.1, 31.49], [5.12, 1.02, 31.35], [5.71, 4.79, 31.01], [2.15, 0.71, 30.88], [4.09, 7.37, 29.77], [0.84, 7.26, 29.57], [3.93, 5.05, 29.65], [3.87, 0.75, 29.66], [0.83, 2.88, 29.58], [3.64, 2.85, 29.55], [5.44, 0.86, 28.23], [2.19, 5.27, 28.17], [2.4, 0.48, 28.06], [5.33, 4.93, 27.93], [1.19, 2.88, 26.97], [3.9, 2.84, 26.76], [0.95, 0.75, 26.5], [0.87, 5.1, 26.52], [3.97, 7.18, 26.77], [0.65, 7.27, 26.89], [3.04, 5.11, 25.35], [2.98, 0.73, 25.34]], "largest_force_eV_per_A": 0.04}, "notes_on_the_results": {"warnings": ["The joined cell has next to no gap in r²SCAN, so the offsets depend on how the states there are filled.", "The joined cell has rearranged, moving an atom of O in BaBiO₃ by 2.2 Å, and another search could end elsewhere."]}, "run_times": ["structure search with the learned potential PET-MAD and D3 (176 atoms): 816 s on 16 vCPUs (AMD EPYC).", "r²SCAN+rVV10 potentials and edges of a bulk crystal in our DFT code, 2 runs (2 to 10 atoms): 6 s each on 16 vCPUs (Intel Xeon).", "HSE06 band edges of a bulk crystal in our DFT code, 2 runs (2 to 10 atoms): 8 to 16 s each on 16 vCPUs (AMD EPYC, Intel Xeon).", "r²SCAN+rVV10 relaxation of a slab in our DFT code, 5 runs (80 to 176 atoms): 87 to 478 s each on 16 vCPUs (AMD EPYC).", "r²SCAN+rVV10 single point of a slab in our DFT code, 5 runs (80 to 176 atoms): 38 to 211 s each on 16 vCPUs (AMD EPYC)."]}